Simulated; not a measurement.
{"formula": "Fe5Al", "space_group": "C2/m", "property": "Bader charges", "method": {"name": "r²SCAN, with Bader's analysis of the density", "program": "our DFT code", "known_error": "In our tests on over 100 crystals, our DFT code's and VASP's mean charges of an element differed by 0.01 e in the median, and by about 0.3 e at most, in perchlorates, where our DFT code's match a calculation with all the electrons."}, "notes": ["Sites are numbered by element in the order of the structure's list, and are given only where an element's atoms differ by 0.05 e or more.", "A Bader charge is not an oxidation state: in a salt it's usually smaller, and in an alloy it also counts how the atoms share the space.", "Our own script averages the atoms' charges, and gives any maximum of the density on a bond between two like atoms of a non-metal or metalloid to those atoms.", "Electrons between the atoms, as in an electride, count as an atom's unless the density has a maximum there.", "The remaining notes are on the crystal's structure and ground state.", "r²SCAN can give a metal moments that are too large, or that the real one lacks, and can choose the wrong order."], "structure": {"cell": {"a": 8.645, "b": 4.07, "c": 5.021, "beta": 125.86}, "sites": [["Fe", "2a", 0, 0, 0], ["Fe", "4i", 0.3275, 0, 0.1506], ["Fe", "4i", 0.3398, 0, 0.6619], ["Al", "2c", 0, 0, 0.5]], "relaxed_in": "r²SCAN", "starting_structure": "a guess, made by putting other elements into another crystal's structure, and relaxing or resizing it with learned potentials"}, "values": {"mean_charges_e": {"Fe": -0.27, "Al": 1.37}, "charges_of_unlike_sites_e": {"Fe1": -0.27, "Fe2": -0.37, "Fe3": -0.18}, "mean_basin_volumes_Å3": {"Fe": 12.8, "Al": 7.7}}, "ground_state": {"method": "r²SCAN", "program": "our DFT code", "energy_above_hull_meV_per_atom": 0, "magnetic_order": "ferromagnetic"}, "notes_on_the_results": {"notes": ["The remaining notes are on the crystal's structure and ground state.", "An estimate puts this formula's other structure higher. It rests on a stored DFT result in our DFT code's r²SCAN+rVV10, shifted by a fit to the scale of our DFT code's r²SCAN. Only the shift depends on a structure that a learned potential relaxed."]}, "run_times": {"this_property": ["Our DFT code, r²SCAN single point with Bader charges (6 atoms, 1,152 k-points, spin-polarised): 34 s on 16 vCPUs (AMD EPYC)."]}}